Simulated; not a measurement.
{"formula": "Cm3Si2S8Br", "space_group": "C2/c", "property": "magnetic ground state among collinear orders", "method": {"name": "r²SCAN", "program": "dft", "known_error": "On compounds of Ce, Yb and the actinides in our tests, it told rightly whether a magnet has a net moment or is an antiferromagnet in 29 of 41, and gave moments to 30 of 43 that have no magnetic order."}, "notes": ["The moments are spins alone, and a site's is that within a sphere whose radius is about 0.4 of its atom's shortest bond.", "A label such as Cm1 counts that element's sites, in the structure's order.", "The values with spin–orbit coupling rest on a further run, with no atom moved and the spins started along c. All the others leave it out.", "Nearly all the compounds of Cm from which the hull is built are copies of like elements' compounds, so a missing competing phase is likelier than usual.", "The gap in r²SCAN is typically 20 to 30% too narrow, by our tests.", "With spin–orbit coupling a gap in r²SCAN is usually too narrow, so it needn't be nearer the real one than the gap without."], "caution": "Some of these results are doubtful; see the notes after them.", "structure": {"cell": {"a": 15.766, "b": 7.614, "c": 10.862, "beta": 99.38}, "sites": [["Cm", "4e", 0, 0.1253, 0.25], ["Cm", "8f", 0.1988, 0.3766, 0.6808], ["Si", "8f", 0.1577, 0.0361, 0.0247], ["S", "8f", 0.0674, 0.1654, 0.5356], ["S", "8f", 0.1432, 0.2528, 0.1411], ["S", "8f", 0.1455, 0.0964, 0.8328], ["S", "8f", 0.2175, 0.4332, 0.4132], ["Br", "4e", 0, 0.5111, 0.25]], "relaxed_in": "r²SCAN", "starting_structure": "a guess, made by putting other elements into another crystal's structure, with its cell estimated from like compounds, by learned potentials and a fit to DFT's volumes"}, "values": {"magnetic_order": "ferrimagnetic", "kind_of_order_is_decided_in_this_method": false, "net_moment_μB_per_formula_unit": 7.0, "magnetisation_T": 0.25, "site_moments_μB": {"Cm1": 6.77, "Cm2": [6.76, -6.76]}, "with_spin_orbit": {"sizes_of_spin_moments_μB": {"Cm": 6.6}, "net_spin_moment_μB_per_formula_unit": 6.84}, "without_it_on_the_same_k_points": {"sizes_of_spin_moments_μB": {"Cm": 6.77}, "net_spin_moment_μB_per_formula_unit": 7.0}, "list_of_orders": [{"order": "spins opposed in all of the Cm2–Cm2 pairs at 4.31 Å, all of the Cm1–Cm2 pairs at 4.68 Å, all of the Cm2–Cm2 pairs at 4.88 Å, none of the Cm1–Cm2 pairs at 5.53 Å, none of the Cm2–Cm2 pairs at 5.75 Å, none of the Cm1–Cm1 pairs at 5.76 Å and none of the Cm2–Cm2 pairs at 6.68 Å", "energy_meV_per_magnetic_atom": -0.9}, {"order": "spins opposed in all of the Cm2–Cm2 pairs at 4.31 Å, all of the Cm1–Cm2 pairs at 4.68 Å, none of the Cm2–Cm2 pairs at 4.88 Å, all of the Cm1–Cm2 pairs at 5.53 Å, all of the Cm2–Cm2 pairs at 5.75 Å, all of the Cm1–Cm1 pairs at 5.76 Å and none of the Cm2–Cm2 pairs at 6.68 Å", "energy_meV_per_magnetic_atom": -0.7}, {"order": "spins opposed in all of the Cm2–Cm2 pairs at 4.31 Å, half of the Cm1–Cm2 pairs at 4.68 Å, none of the Cm2–Cm2 pairs at 4.88 Å, half of the Cm1–Cm2 pairs at 5.53 Å, all of the Cm2–Cm2 pairs at 5.75 Å, all of the Cm1–Cm1 pairs at 5.76 Å and all of the Cm2–Cm2 pairs at 6.68 Å", "energy_meV_per_magnetic_atom": -0.4}, {"order": "the ground state's order (spins opposed in all of the Cm2–Cm2 pairs at 4.31 Å, half of the Cm1–Cm2 pairs at 4.68 Å, none of the Cm2–Cm2 pairs at 4.88 Å, half of the Cm1–Cm2 pairs at 5.53 Å, all of the Cm2–Cm2 pairs at 5.75 Å, none of the Cm1–Cm1 pairs at 5.76 Å and all of the Cm2–Cm2 pairs at 6.68 Å)", "energy_meV_per_magnetic_atom": -0.4}, {"order": "parallel spins", "energy_meV_per_magnetic_atom": 0}]}, "ground_state": {"method": "r²SCAN", "program": "dft", "energy_above_hull_meV_per_atom": 0}, "notes_on_the_results": {"notes": ["By their coarse meshes of k-points, the list's energies can be several meV off.", "The lowest orders that were compared lie within 1 meV per magnetic atom of each other, so in this method the crystal would order only below about 10 K, if at all, unless other pairs of spins couple more strongly.", "The magnetic order is undecided, since the lowest states are too close to rank with confidence. One of them has opposed spins and no net moment, and the values are for another. Spins are opposed in all of the Cm2–Cm2 pairs at 4.31 Å and in half of the Cm1–Cm2 pairs at 4.68 Å. The pairs that S or Br bridges at over 140° are Cm–S–Cm at 5.75 Å (155°), all opposed; and Cm–Br–Cm at 6.68 Å (151°), all opposed.", "No state is clearly lower than this one, of those found from 19 collinear starts. The list's distances and energies, per Cm, are from rougher runs with fewer k-points, on the structure relaxed from parallel spins. With the full k-points, and relaxed only where that promised a gain, this state lies 0.4 meV per Cm below parallel spins. Relaxing this order promised next to no gain, so its structure is the one to which the parallel start relaxed. In the rougher runs, an opposed order at −0.2 meV per Cm has a gap in r²SCAN that is 0.11 eV wider than parallel spins'. The list leaves out further states, from −0.2 up."]}}